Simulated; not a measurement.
{"formula": "LiPa9O20", "space_group": "P-1", "property": "orbital make-up of the electronic states", "method": {"name": "r²SCAN, with Löwdin's projections of the states", "program": "our DFT code", "known_error": "In our tests on 61 crystals, our DFT code and VASP agreed within 0.05 eV on a centre and 1 point on a share nine times in ten, but another choice of orbitals often changes a share by 10 to 60% of itself, and typically moves a centre by 0.1 eV, or by 0.3 for an early metal's d and 0.7 for a metal's p."}, "notes": ["Our DFT code projects the states on free atoms' orbitals, made orthogonal by Löwdin's method, and our own script averages over energy, so counts and shares are approximate.", "A shell's centre is the mean energy of the middle 80% of its filled states, over all its element's atoms, and its marks are the means around their 10% and 90% points. Its count includes its share of the bonds, so a formally empty shell has one too.", "What a shell has below the lowest energy that is counted, as in the 2s bands of N, O and F, is left out, so its count can be short.", "Energies are from the Fermi level, and states are counted down to −12 eV. A shell may have gaps between its marks, so its centre is a mean and needn't be a level. Weight in a distant band can pull a mark far out, and the centre too.", "In reality the 5f states of Pa are much changed by spin–orbit coupling and by correlation, which are left out, so their figures are only a rough guide.", "Densities of states are of both spins, and are converged to about 5%, except beside narrow peaks and in dips. Those at the Fermi level are averaged over about 0.1 eV, so beside a steep edge they take in its tail.", "The rest of the states lies in shells that aren't named, such as most elements' outer s, or in no orbital, as between the atoms. Most metals' empty p shells aren't projected on, so their neighbours' counts and shares take in part of that weight.", "The d shell of Pa is wide enough to take in part of the neighbours' states, so its weight in the filled states and at the Fermi level can be too high.", "The remaining notes are on the crystal's structure and ground state.", "Few compounds of Pa have been made, so a missing competing phase is likelier than usual.", "A partly filled 5f shell has several states in r²SCAN, and a calculation can end in one that is up to 0.1 eV per atom above the lowest, with another gap and another ranking of the magnetic orders.", "r²SCAN can give a metal moments that are too large, or that the real one lacks, and can choose the wrong order."], "caution": "The crystal's structure or ground state is in some doubt; see the notes after the results.", "values": {"filled_shells": {"Pa 6d": {"electrons_per_atom": 1.4, "centre_eV": -6.82, "lower_mark_eV": -7.9, "upper_mark_eV": -5.1}, "Pa 5f": {"electrons_per_atom": 1.6, "centre_eV": -3.52, "lower_mark_eV": -6.6, "upper_mark_eV": -0.1}, "O 2p": {"electrons_per_atom": 4.6, "centre_eV": -5.79, "lower_mark_eV": -7.5, "upper_mark_eV": -4.4}}, "states_at_the_fermi_level_per_eV_per_atom": 0.37, "mean_states_per_eV_per_atom_in_ranges_from_the_fermi_level": {"−1.5 to 0 eV": 0.13, "−0.3 to 0 eV": 0.41, "0 to 0.3 eV": 0.47, "0 to 1.5 eV": 1.88}, "shares_at_the_fermi_level_percent": {"Pa 5f": 93, "O 2p": 3, "Pa 6d": 2, "the rest": 1}, "states_at_the_fermi_level_per_eV_per_atom_of_its_element": {"Pa 6d": 0.03, "Pa 5f": 1.16, "O 2p": 0.018}}, "structure": {"cell": {"a": 6.664, "b": 7.688, "c": 8.593, "alpha": 102.92, "beta": 97.37, "gamma": 106.8}, "sites": [["Li", "1a", 0, 0, 0], ["Pa", "1c", 0, 0.5, 0], ["Pa", "2i", 0.1989, 0.3963, 0.3948], ["Pa", "2i", 0.1993, 0.9013, 0.3948], ["Pa", "2i", 0.3925, 0.2953, 0.8028], ["Pa", "2i", 0.4004, 0.8034, 0.8032], ["O", "2i", 0.0496, 0.239, 0.8415], ["O", "2i", 0.0539, 0.7033, 0.8375], ["O", "2i", 0.1469, 0.1712, 0.5487], ["O", "2i", 0.1484, 0.6748, 0.5407], ["O", "2i", 0.2624, 0.6287, 0.2485], ["O", "2i", 0.2651, 0.1312, 0.2619], ["O", "2i", 0.3559, 0.5747, 0.9521], ["O", "2i", 0.3641, 0.0785, 0.9444], ["O", "2i", 0.441, 0.5198, 0.6493], ["O", "2i", 0.4451, 0.0253, 0.6464]], "relaxed_in": "r²SCAN", "starting_structure": "a guess, made by putting other elements into another crystal's structure, and relaxing or resizing it with learned potentials"}, "ground_state": {"method": "r²SCAN", "program": "our DFT code", "energy_above_hull_meV_per_atom": 0, "magnetic_order": "ferromagnetic"}, "notes_on_the_results": {"notes": ["Within 1.5 eV of the Fermi level the density of states, per eV and atom and averaged over about 0.1 eV, is highest (2.71) at +1.20 eV. Unaveraged, it is under 0.002, as in a gap or a very light band, from about −3.92 to −0.47 eV.", "The remaining notes are on the crystal's structure and ground state.", "The ground state's moments on protactinium are the spins alone, without the orbital moments that spin–orbit coupling brings. The real moments on protactinium, and their order, may be quite different, or they may vanish.", "r²SCAN puts the filled 5f levels of protactinium too high and the empty ones too low, which can close a gap, and then makes its magnetic order unreliable. Such salts are usually insulators, so the real crystal may well have a gap.", "Spin–orbit coupling takes the ground state's density of states at the Fermi level from 0.37 to 0.67 per eV per atom. So large a change may come from a sharp peak, and is then unreliable.", "Spin–orbit coupling takes the ground state's largest spin moment from 0.56 to 0.37 μB."]}, "run_times": {"this_property": ["Our DFT code, r²SCAN single point with density of states (30 atoms, 150 k-points, 880-point k-mesh for the density of states, spin-polarised): 14 min on 16 vCPUs (Intel Xeon)."]}}